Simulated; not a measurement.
{"formula": "Sb2P4O13", "space_group": "C2/c", "property": "orbital make-up of the electronic states", "method": {"name": "r²SCAN+rVV10, with Löwdin's projections of the states", "program": "our DFT code", "known_error": "In our tests on 61 crystals, our DFT code and VASP agreed within 0.05 eV on a centre and 1 point on a share nine times in ten, but another choice of orbitals often changes a share by 10 to 60% of itself, and typically moves a centre by 0.1 eV, or by 0.3 for an early metal's d and 0.7 for a metal's p."}, "notes": ["Our DFT code projects the states on free atoms' orbitals, made orthogonal by Löwdin's method, and our own script averages over energy, so counts and shares are approximate.", "A shell's centre is the mean energy of the middle 80% of its filled states, over all its element's atoms, and its marks are the means around their 10% and 90% points. Its count includes its share of the bonds, so a formally empty shell has one too.", "Energies are from the valence-band top, and states are counted down to −12 eV, or −17 for Sb 5s. A shell may have gaps between its marks, so its centre is a mean and needn't be a level. Weight in a distant band can pull a mark far out, and the centre too.", "The shares of the highest filled and the lowest empty state are means over any states that are degenerate with them. Those within 0.3 eV can differ, since a flatter band nearby can outweigh that state.", "The rest of the states lies in shells that aren't named, such as most elements' outer s, or in no orbital, as between the atoms.", "These states are calculated without spin–orbit coupling, which would split Sb 5p.", "The remaining notes are on the crystal's structure and ground state.", "The gap in r²SCAN+rVV10 is typically 20 to 30% too narrow, by our tests."], "caution": "Some of these results are doubtful; see the notes after them.", "values": {"filled_shells": {"Sb 5s": {"electrons_per_atom": 1.7, "centre_eV": -5.19, "lower_mark_eV": -10.3, "upper_mark_eV": -0.2}, "Sb 5p": {"electrons_per_atom": 1.3, "centre_eV": -4.59, "lower_mark_eV": -7.8, "upper_mark_eV": -0.7}, "P 3p": {"electrons_per_atom": 1.1, "centre_eV": -6.09, "lower_mark_eV": -10.1, "upper_mark_eV": -2.4}, "O 2p": {"electrons_per_atom": 5.0, "centre_eV": -3.43, "lower_mark_eV": -8.1, "upper_mark_eV": -1.0}}, "shares_within_0.3_eV_of_the_valence_band_top_percent": {"O 2p": 60, "Sb 5s": 25, "Sb 5p": 9, "P 3p": 2, "the rest": 4}, "shares_within_0.3_eV_of_the_conduction_band_bottom_percent": {"Sb 5p": 67, "O 2p": 6, "P 3p": 3, "the rest": 22}, "shares_of_the_highest_filled_state_percent": {"O 2p": 60, "Sb 5s": 26, "Sb 5p": 9, "P 3p": 1, "the rest": 3}, "shares_of_the_lowest_empty_state_percent": {"Sb 5p": 66, "O 2p": 4, "P 3p": 4, "the rest": 26}}, "structure": {"cell": {"a": 11.96, "b": 6.713, "c": 13.45, "beta": 107.49}, "sites": [["Sb", "8f", 0.2016, 0.0108, 0.0728], ["P", "8f", 0.0136, 0.3759, 0.3621], ["P", "8f", 0.2266, 0.4905, 0.6612], ["O", "4e", 0, 0.2812, 0.25], ["O", "8f", 0.0042, 0.2162, 0.4343], ["O", "8f", 0.0929, 0.4712, 0.6601], ["O", "8f", 0.118, 0.484, 0.8893], ["O", "8f", 0.2009, -0.0037, 0.7241], ["O", "8f", 0.2442, 0.3245, 0.1034], ["O", "8f", 0.2513, 0.3088, 0.6053]], "relaxed_in": "r²SCAN+rVV10", "starting_structure": "a guess, made by putting other elements into another crystal's structure, and relaxing or resizing it with learned potentials"}, "ground_state": {"method": "r²SCAN+rVV10", "program": "our DFT code", "energy_above_hull_meV_per_atom": 0, "magnetic_order": "none"}, "notes_on_the_results": {"notes": ["What a shell has below the lowest energy that is counted, as in the 2s bands of N, O and F, is left out, so its count can be short. That limit may run through a band here, so the marks and centres of P 3p may depend on it."]}, "run_times": {"this_property": ["Our DFT code, r²SCAN+rVV10 single point with density of states (38 atoms, 5×5×5 k-mesh, 10×10×10 k-mesh for the density of states): 4.4 min on 16 vCPUs (AMD EPYC)."]}}